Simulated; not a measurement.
{"formula": "AgAlMo2O8", "space_group": "C2/c", "property": "band gap", "method": {"name": "HSE06, without phonons or spin–orbit coupling, but for the values that name the coupling", "program": "dft"}, "notes": ["HSE06's band edges were sought on its k-mesh, at points where the ground state's bands lie at or near their edges, and where its own levels pointed to a narrower gap. So a place that symmetry doesn't fix is usually taken from those bands, and is only rough.", "Coordinates of k are in the reciprocal axes of the conventional cell."], "structure": {"cell": {"a": 9.641, "b": 5.172, "c": 13.609, "beta": 90.34}, "sites": [["Ag", "4e", 0, 0.0703, 0.25], ["Al", "4a", 0, 0, 0], ["Mo", "8f", 0.1732, 0.4637, 0.885], ["O", "8f", 0.0675, 0.1753, 0.8871], ["O", "8f", 0.0983, 0.3022, 0.4622], ["O", "8f", 0.1541, 0.107, 0.0743], ["O", "8f", 0.1736, 0.4079, 0.2681]], "relaxed_in": "r²SCAN", "starting_structure": "a guess, made by putting other elements into another crystal's structure, and relaxing or resizing it with learned potentials"}, "values": {"band_gap_eV": 4.36, "gap_type": "indirect, but nearly direct", "valence_top_at": "near k = (1, 0.28, 0)", "conduction_bottom_at": "near k = (0.84, 0, 0.18)", "least_direct_gap_eV": 4.38, "least_direct_gap_at": "zone-boundary point k = (0.5, 0.5, −0.5)", "band_gap_with_spin_orbit_eV": 4.31}, "ground_state": {"method": "r²SCAN", "program": "dft", "energy_above_hull_meV_per_atom": 1, "band_gap_eV": 3.14, "magnetic_order": "none"}, "notes_on_the_results": {"notes": ["The gap with spin–orbit coupling is HSE06's, less the 0.05 eV that the coupling takes from the gap in r²SCAN on this structure."], "on_the_method": {"known_error": "In our tests on 35 oxides of early transition metals to which it gave over 4 eV, HSE06's gap was always wider than the measured one, mostly an edge of absorption, by 1.0 eV on average."}}, "run_times": {"this_property": ["HSE06 single point with band energies (24 atoms, 24 k-points, bands at 7 k-points): 28 s on 16 vCPUs (AMD EPYC).", "r²SCAN+SOC single point with band energies (24 atoms, 30 k-points, with a search for the band edges over many further k-points): 33 s on 16 vCPUs (AMD EPYC).", "Together these used 16 vCPU-minutes.", "Of these, the runs added for a study of the band edges with spin–orbit coupling (methods run: r²SCAN+SOC) used 8.8 vCPU-minutes.", "A calculation may also rest on runs that weren't added for it."]}}